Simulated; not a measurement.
{"material": "C2/m As₂Te₃(100) on R-3c AlF₃(0001)", "family": "junctions of semiconductors and insulators", "design": {"substrate": "AlF3", "film": "As2Te3", "fit": 1}, "method": "One abrupt interface between two stoichiometric slabs in vacuum, at 0 K, with the film strained to the substrate. Indices are on the axes of each space group's standard setting. Each crystal was relaxed beforehand in r²SCAN+rVV10 in VASP. The learned potential PET-MAD ranked its faces and endings, and with D3 chose the arrangement, and but for magnetic metals and some other magnets set the film's thinning and inner displacements and each slab's far face, which DFT holds as they are. r²SCAN+rVV10 in our DFT code (PAW, 480 eV, dipole correction) relaxed up to 6 Å on each side of the interface, and the same atoms of each slab alone, for up to three pairs of endings. The values are those of the pair with the highest work of separation less the cost of its two cuts, which is the potential's less what the bare slabs gain in DFT. Band edges are those of the unstrained bulk crystals in HSE06, plus any spin–orbit shift from r²SCAN in VASP, lined up by the atoms' potentials in each slab's middle, and followed to the interface along any field there.", "check_against_measurements": {"summary": "The valence offsets were compared with published measurements on 103 pairs, whatever face was measured, and the conduction offsets on 40, many of them derived from measured gaps. They were 0.91 and 0.93 eV off (root mean square). Half of the valence offsets were within 0.38 eV, but 19 missed by over 1 eV, and the worst by 3.9 eV. Sorted afterwards, those with a face that is said to be made neutral by a partly filled plane, or with a warning of a field, did no better than predicting no change, and those with a gap of over 6 eV were about 1.2 eV off. The work and the dipole are unchecked. About a fifth of the library was added after this comparison: most of its magnets, ordered alloys and semimetals, every crystal of over 24 atoms, and those with Pr, Nd or a noble gas.", "properties": {"valence offset": {"bar": "missed, with a mean error in a change of 0.92 eV, against a bar of 0.35 and 1.76 for predicting no change", "least_change_taken_as_resolved": "0.95 eV"}, "conduction offset": {"bar": "missed, with a mean error in a change of 0.70 eV, against a bar of 0.35 and 1.42 for predicting no change", "least_change_taken_as_resolved": "0.95 eV"}}}, "known_limit": "Our DFT code often warns that a k-mesh, which is shifted off Γ, lacks the crystal's symmetry. For 107 bulk crystals with that warning, the HSE06 gaps were within 0.1 eV of VASP's. Its effect on the slabs is untested.", "warnings": ["Spin–orbit coupling may close or invert As₂Te₃'s gap, which these edges don't allow for, so they may be out by a few tenths of an eV.", "Nothing tests how far the two crystals would react in time, or whether this interface could be grown. Other faces, endings or oxygen contents can give very different values."], "caution": "Some of these results are doubtful; see the notes after them.", "substrate": {"formula": "AlF3", "space_group": "R-3c", "lattice_lengths_A": [4.795, 4.795, 12.48], "face": "(0001)", "cells_in_the_ending": 2, "outer_planes_before_relaxing": "F, Al at 1.0 Å, F₅ at 2.1 Å", "on_the_relaxed_bare_face": "each element's outermost atom lies at a depth of 0.0 Å for F and 1.6 Å for Al", "hse06_gap_eV": 10.75, "r2scan_rvv10_gap_without_spin_orbit_coupling_eV": 9.22, "spin_orbit_coupling_included": false, "bare_ionisation_energy_eV": 13.61, "bare_electron_affinity_eV": 2.86}, "film": {"formula": "As2Te3", "space_group": "C2/m", "lattice_lengths_A": [14.653, 4.022, 10.022], "face": "(100)", "cells_in_the_ending": 1, "outer_planes_before_relaxing": "Te, AsTe at 1.3 Å, AsTe at 2.6 Å", "on_the_relaxed_bare_face": "each element's outermost atom lies at a depth of 0.0 Å for Te and 1.2 Å for As", "note": "The lattice lengths are the unstrained crystal's, and the bare levels the strained film's.", "hse06_gap_eV": 0.67, "r2scan_rvv10_gap_without_spin_orbit_coupling_eV": 0.57, "spin_orbit_coupling_included": true, "bare_ionisation_energy_eV": 4.93, "bare_electron_affinity_eV": 4.26}, "fit": "2 cells of As₂Te₃(100) on 4 of AlF₃(0001), with [010] along [1-100], in 79.7 Å² and 224 atoms; the film is strained by +3.3% and −4.3% in the plane and +0.7% along its normal", "values": {"valence_offset_eV": 6.92, "conduction_offset_eV": -3.17, "work_of_separation_J_per_m2": 0.2, "shortest_distance_across_A": 2.78, "interface_dipole_eV": -1.76, "alignment": "straddling (type I), with the lower conduction edge in As₂Te₃ and the higher valence edge in As₂Te₃"}, "standard_errors": {}, "definitions": {"valence_offset_eV": "The film's valence edge less the substrate's.", "conduction_offset_eV": "The film's conduction edge less the substrate's.", "work_of_separation_J_per_m2": "The energy to part the interface into two relaxed slabs, with the film still strained.", "shortest_distance_across_A": "The shortest distance between an atom of the substrate and one of the film.", "interface_dipole_eV": "How far joining raises the film's levels against the substrate's, from where a common vacuum level puts them."}, "search": ["the learned potential PET-MAD, with D3's dispersion, relaxed 64 placings of 2 pairs of endings, and has a work of separation of 0.24 J/m² for this one", "AlF₃(0001) is made neutral by a partly filled outer plane, and ends, before relaxing and in 2 cells of its face, in F, Al at 1.0 Å, F₅ at 2.1 Å", "As₂Te₃ ends, before relaxing and in one cell of its face, in Te, AsTe at 1.3 Å, AsTe at 2.6 Å"], "other_endings": ["in the same DFT with AlF₃ ending in F₃, Al₂ at 1.0 Å, F₆ at 2.1 Å, which ranks 0.08 J/m² behind: valence offset +9.04 eV, conduction offset −1.04 eV, dipole −0.52 eV and work of separation 0.17 J/m², with a bare ionisation energy of 14.49 eV for AlF₃ and Te–F nearest across (its joined cell's furthest atom, of F, moved 1.69 Å; less sure, for a rearranged joined cell and a rearranged bare slab)"], "bonding": "shortest distance across 2.78 Å (Te–Al, the film's atom first); contacts within 1.17 times their covalent radii and 0.7 Å of both atoms' shortest: Te–Al 1.3 per nm² at 2.78 Å", "structure": {"cell_A": [[-7.193, -4.153, 0.0], [4.795, -8.305, 0.0], [0.0, 0.0, 64.0]], "symbols": "F Al F F F F F Al Al F F F F F F Al Al F F F F F F Al Al F F F F F F Al Al F F F F F F Al Al F F F F F F Al Al F F F F F F Al Al F F F F F F Al Al F F F F F Al F F Al F F F F F Al Al F F F F F F Al Al F F F F F F Al Al F F F F F F Al Al F F F F F F Al Al F F F F F F Al Al F F F F F F Al Al F F F F F F Al Al F F F F F Al F Te As Te As Te Te As Te As Te Te As Te As Te Te As Te As Te Te As Te As Te Te As Te As Te Te As Te As Te Te As Te As Te Te As Te As Te Te As Te As Te Te As Te As Te Te As Te As Te Te As Te As Te Te As Te As Te Te As Te As Te Te As Te As Te", "substrate_atoms": 144, "positions_from_the_learned_potential_A": [[0.03, -2.58, 6.76], [0.05, -2.71, 8.39], [-1.46, -2.51, 9.16], [0.7, -4.1, 9.15], [-1.36, -5.57, 9.11], [-4.0, -6.35, 9.04], [-6.29, -5.58, 9.19], [2.32, -9.67, 10.19], [-4.81, -5.61, 10.29], [-0.91, -4.34, 11.3], [-2.91, -2.74, 11.26], [-0.96, -1.13, 11.24], [-5.73, -4.38, 11.22], [-5.35, -6.94, 11.3], [-3.37, -5.19, 11.23], [-2.39, -4.12, 12.29], [-0.01, -0.03, 12.3], [0.96, -3.91, 13.37], [0.52, -1.41, 13.32], [-1.45, -3.01, 13.36], [-3.84, -3.88, 13.35], [-1.93, -5.53, 13.33], [-3.84, -7.21, 13.33], [0.0, -2.77, 14.39], [-4.8, -2.77, 14.39], [-0.96, -1.66, 15.43], [-0.48, -4.15, 15.43], [1.44, -2.5, 15.43], [-3.35, -5.81, 15.43], [-5.28, -4.15, 15.43], [-3.35, -2.5, 15.43], [-2.4, -1.38, 16.47], [-4.8, -5.54, 16.47], [-6.24, -5.26, 17.51], [-4.31, -6.92, 17.51], [0.96, -4.43, 17.51], [-1.44, -5.26, 17.51], [-1.91, -2.77, 17.51], [-3.84, -4.43, 17.51], [0.0, -0.0, 18.55], [-2.4, -4.15, 18.55], [1.44, -3.04, 19.59], [-0.48, -1.38, 19.59], [-5.75, -3.88, 19.59], [-3.35, -3.04, 19.59], [-2.88, -5.54, 19.59], [-0.96, -3.88, 19.59], [-0.0, -2.77, 20.63], [-4.8, -2.77, 20.63], [-3.85, -6.64, 21.7], [-4.32, -4.15, 21.69], [0.94, -1.65, 21.69], [-1.43, -2.55, 21.72], [0.49, -4.18, 21.68], [-1.45, -5.82, 21.69], [-4.82, -5.52, 22.74], [-2.34, -1.38, 22.7], [-5.74, -4.4, 23.82], [-5.37, -6.97, 23.74], [-3.37, -5.23, 23.77], [-0.96, -4.5, 23.75], [-2.91, -2.7, 23.86], [-0.91, -1.1, 23.77], [2.33, -4.24, 24.76], [-2.34, -4.09, 24.78], [-2.87, -4.81, 26.18], [-4.87, -7.16, 26.11], [0.68, -4.48, 25.6], [0.49, -1.26, 25.94], [-1.23, -2.99, 25.76], [0.46, -2.93, 26.39], [0.28, -3.11, 28.02], [2.42, -6.73, 6.76], [2.45, -6.87, 8.39], [0.94, -6.66, 9.16], [3.1, -8.26, 9.15], [1.04, -9.73, 9.11], [-1.6, -10.5, 9.04], [-3.9, -9.73, 9.19], [-0.08, -5.52, 10.19], [-2.41, -9.76, 10.29], [1.49, -8.49, 11.3], [-0.51, -6.89, 11.26], [1.44, -5.28, 11.24], [-3.33, -8.53, 11.22], [-2.95, -11.09, 11.3], [-0.97, -9.34, 11.23], [0.01, -8.27, 12.29], [2.39, -4.19, 12.3], [3.35, -8.07, 13.37], [2.91, -5.56, 13.32], [0.95, -7.16, 13.36], [-1.44, -8.03, 13.35], [0.47, -9.68, 13.33], [-1.45, -11.36, 13.33], [2.4, -6.92, 14.39], [-2.4, -6.92, 14.39], [1.44, -5.81, 15.43], [1.91, -8.31, 15.43], [3.84, -6.65, 15.43], [-0.96, -9.96, 15.43], [-2.88, -8.31, 15.43], [-0.96, -6.65, 15.43], [-0.0, -5.54, 16.47], [-2.4, -9.69, 16.47], [-3.84, -9.42, 17.51], [-1.91, -11.07, 17.51], [3.35, -8.58, 17.51], [0.96, -9.42, 17.51], [0.48, -6.92, 17.51], [-1.44, -8.58, 17.51], [2.4, -4.15, 18.55], [-0.0, -8.31, 18.55], [3.84, -7.19, 19.59], [1.91, -5.54, 19.59], [-3.35, -8.03, 19.59], [-0.96, -7.19, 19.59], [-0.48, -9.69, 19.59], [1.44, -8.03, 19.59], [2.4, -6.92, 20.63], [-2.4, -6.92, 20.63], [-1.43, -10.77, 21.7], [-1.91, -8.28, 21.71], [-3.86, -9.92, 21.68], [0.92, -6.73, 21.66], [2.94, -8.31, 21.65], [0.99, -9.97, 21.7], [-2.42, -9.66, 22.72], [0.01, -5.59, 22.68], [-3.33, -8.48, 23.85], [-2.95, -11.04, 23.71], [-1.0, -9.37, 23.82], [1.52, -8.5, 23.69], [-0.51, -6.94, 23.85], [1.55, -5.39, 23.62], [-2.4, -12.34, 24.84], [0.14, -8.36, 24.73], [0.34, -9.47, 25.96], [-1.76, -11.24, 25.97], [3.13, -8.06, 25.72], [2.99, -5.52, 25.85], [0.8, -7.1, 25.9], [2.32, -6.88, 26.76], [1.78, -6.0, 28.08], [-1.01, -9.41, 57.24], [-2.15, -11.6, 56.03], [-0.85, -5.54, 55.87], [-1.85, -7.96, 54.76], [-4.13, -4.02, 54.41], [0.84, -8.47, 53.7], [-5.04, -6.59, 53.36], [-2.44, -6.94, 52.27], [-4.75, -2.91, 52.1], [-5.88, -5.14, 50.91], [0.49, -7.83, 49.86], [-0.65, -10.06, 48.66], [-2.93, -6.09, 48.49], [-0.34, -6.42, 47.39], [-2.63, -2.46, 47.09], [-1.25, -8.99, 46.32], [-3.54, -5.02, 46.01], [-0.95, -5.36, 44.92], [1.56, -9.69, 44.75], [-4.37, -3.62, 43.55], [-1.6, -8.38, 42.5], [-2.73, -10.61, 41.31], [-1.42, -4.56, 41.14], [-2.42, -6.97, 40.04], [-4.71, -3.0, 39.73], [0.27, -7.46, 38.97], [-5.62, -5.57, 38.66], [-3.03, -5.91, 37.57], [-0.52, -10.24, 37.4], [-6.45, -4.16, 36.2], [-0.08, -6.85, 35.15], [-1.21, -9.04, 33.97], [-3.52, -5.04, 33.82], [-0.97, -5.39, 32.67], [1.57, -9.69, 32.33], [-1.86, -7.93, 31.66], [-4.12, -4.01, 31.25], [-1.57, -4.37, 30.19], [0.9, -8.68, 29.99], [-0.14, -10.93, 28.81], [2.59, -7.33, 57.24], [1.45, -9.52, 56.03], [-4.45, -7.62, 55.87], [1.75, -5.88, 54.76], [-0.53, -1.95, 54.41], [-2.76, -10.55, 53.7], [-1.44, -4.52, 53.36], [1.16, -4.86, 52.27], [-1.15, -0.84, 52.1], [-2.28, -3.07, 50.91], [-3.11, -9.9, 49.86], [2.95, -7.99, 48.66], [0.67, -4.01, 48.49], [-3.94, -8.49, 47.39], [-6.23, -4.53, 47.09], [2.35, -6.91, 46.32], [0.06, -2.95, 46.01], [-4.55, -7.44, 44.92], [-2.04, -11.77, 44.75], [-0.77, -1.54, 43.55], [2.0, -6.3, 42.5], [0.87, -8.53, 41.31], [-5.01, -6.63, 41.14], [1.17, -4.89, 40.04], [-1.12, -0.93, 39.73], [-3.33, -9.54, 38.97], [-2.02, -3.49, 38.66], [0.56, -3.83, 37.57], [3.07, -8.16, 37.4], [-2.85, -2.09, 36.2], [-3.68, -8.92, 35.15], [2.38, -6.95, 33.87], [0.04, -2.93, 33.76], [-4.5, -7.42, 32.69], [-2.04, -11.78, 32.33], [1.74, -5.83, 31.58], [-0.51, -1.96, 31.34], [-5.07, -6.4, 30.22], [-2.59, -10.7, 30.0], [3.34, -8.68, 28.77]], "relaxed_positions_A": [[0.03, -2.58, 6.76], [0.05, -2.71, 8.39], [-1.46, -2.51, 9.16], [0.7, -4.1, 9.15], [-1.36, -5.57, 9.11], [-4.0, -6.35, 9.04], [-6.29, -5.58, 9.19], [2.32, -9.67, 10.19], [-4.81, -5.61, 10.29], [-0.91, -4.34, 11.3], [-2.91, -2.74, 11.26], [-0.96, -1.13, 11.24], [-5.73, -4.38, 11.22], [-5.35, -6.94, 11.3], [-3.37, -5.19, 11.23], [-2.39, -4.12, 12.29], [-0.01, -0.03, 12.3], [0.96, -3.91, 13.37], [0.52, -1.41, 13.32], [-1.45, -3.01, 13.36], [-3.84, -3.88, 13.35], [-1.93, -5.53, 13.33], [-3.84, -7.21, 13.33], [0.0, -2.77, 14.39], [-4.8, -2.77, 14.39], [-0.96, -1.66, 15.43], [-0.48, -4.15, 15.43], [1.44, -2.5, 15.43], [-3.35, -5.81, 15.43], [-5.28, -4.15, 15.43], [-3.35, -2.5, 15.43], [-2.4, -1.38, 16.47], [-4.8, -5.54, 16.47], [-6.24, -5.26, 17.51], [-4.31, -6.92, 17.51], [0.96, -4.43, 17.51], [-1.44, -5.26, 17.51], [-1.91, -2.77, 17.51], [-3.84, -4.43, 17.51], [0.0, 0.0, 18.55], [-2.4, -4.15, 18.55], [1.44, -3.04, 19.59], [-0.48, -1.38, 19.59], [-5.75, -3.88, 19.59], [-3.35, -3.04, 19.59], [-2.88, -5.54, 19.59], [-0.96, -3.88, 19.59], [0.0, -2.77, 20.63], [-4.8, -2.77, 20.63], [-3.85, -6.63, 21.68], [-4.33, -4.15, 21.68], [0.95, -1.66, 21.67], [-1.43, -2.54, 21.7], [0.47, -4.19, 21.66], [-1.44, -5.82, 21.68], [-4.82, -5.52, 22.75], [-2.34, -1.38, 22.7], [-5.77, -4.41, 23.79], [-5.35, -6.98, 23.73], [-3.38, -5.21, 23.76], [-0.97, -4.5, 23.73], [-2.89, -2.71, 23.83], [-0.91, -1.09, 23.74], [2.32, -4.26, 24.77], [-2.34, -4.09, 24.79], [-2.84, -4.86, 26.16], [-4.88, -7.19, 26.1], [0.66, -4.47, 25.59], [0.48, -1.27, 25.9], [-1.25, -2.98, 25.73], [0.44, -2.93, 26.4], [0.25, -3.09, 28.02], [2.42, -6.73, 6.76], [2.45, -6.87, 8.39], [0.94, -6.66, 9.16], [3.1, -8.26, 9.15], [1.04, -9.73, 9.11], [-1.6, -10.5, 9.04], [-3.9, -9.73, 9.19], [-0.08, -5.52, 10.19], [-2.41, -9.76, 10.29], [1.49, -8.49, 11.3], [-0.51, -6.89, 11.26], [1.44, -5.28, 11.24], [-3.33, -8.53, 11.22], [-2.95, -11.09, 11.3], [-0.97, -9.34, 11.23], [0.01, -8.27, 12.29], [2.39, -4.19, 12.3], [3.35, -8.07, 13.37], [2.91, -5.56, 13.32], [0.95, -7.16, 13.36], [-1.44, -8.03, 13.35], [0.47, -9.68, 13.33], [-1.45, -11.36, 13.33], [2.4, -6.92, 14.39], [-2.4, -6.92, 14.39], [1.44, -5.81, 15.43], [1.91, -8.31, 15.43], [3.84, -6.65, 15.43], [-0.96, -9.96, 15.43], [-2.88, -8.31, 15.43], [-0.96, -6.65, 15.43], [0.0, -5.54, 16.47], [-2.4, -9.69, 16.47], [-3.84, -9.42, 17.51], [-1.91, -11.07, 17.51], [3.35, -8.58, 17.51], [0.96, -9.42, 17.51], [0.48, -6.92, 17.51], [-1.44, -8.58, 17.51], [2.4, -4.15, 18.55], [0.0, -8.31, 18.55], [3.84, -7.19, 19.59], [1.91, -5.54, 19.59], [-3.35, -8.03, 19.59], [-0.96, -7.19, 19.59], [-0.48, -9.69, 19.59], [1.44, -8.03, 19.59], [2.4, -6.92, 20.63], [-2.4, -6.92, 20.63], [-1.42, -10.74, 21.69], [-1.93, -8.29, 21.7], [-3.85, -9.92, 21.66], [0.93, -6.72, 21.65], [2.93, -8.32, 21.63], [0.99, -9.98, 21.68], [-2.42, -9.66, 22.74], [0.01, -5.6, 22.7], [-3.35, -8.5, 23.84], [-2.96, -11.05, 23.69], [-1.0, -9.36, 23.82], [1.53, -8.49, 23.65], [-0.48, -6.94, 23.84], [1.55, -5.38, 23.59], [-2.42, -12.33, 24.85], [0.18, -8.38, 24.74], [0.48, -9.58, 25.86], [-1.73, -11.22, 25.91], [3.14, -8.05, 25.71], [2.96, -5.55, 25.83], [0.79, -7.14, 25.91], [2.31, -6.9, 26.81], [1.71, -5.91, 28.02], [-1.02, -9.38, 57.22], [-2.16, -11.57, 56.01], [-0.86, -5.52, 55.85], [-1.86, -7.93, 54.74], [-4.14, -4.0, 54.39], [0.83, -8.45, 53.68], [-5.05, -6.57, 53.34], [-2.45, -6.91, 52.25], [-4.76, -2.89, 52.08], [-5.89, -5.12, 50.89], [0.47, -7.8, 49.84], [-0.66, -10.04, 48.64], [-2.94, -6.06, 48.47], [-0.35, -6.39, 47.37], [-2.64, -2.43, 47.07], [-1.26, -8.97, 46.31], [-3.55, -5.0, 45.99], [-0.96, -5.34, 44.9], [1.55, -9.67, 44.73], [-4.38, -3.59, 43.53], [-1.61, -8.35, 42.48], [-2.74, -10.59, 41.29], [-1.43, -4.53, 41.12], [-2.44, -6.94, 40.02], [-4.72, -2.98, 39.71], [0.26, -7.44, 38.95], [-5.63, -5.55, 38.64], [-3.04, -5.88, 37.55], [-0.53, -10.21, 37.38], [-6.46, -4.14, 36.18], [-0.09, -6.82, 35.13], [-1.21, -9.03, 33.95], [-3.54, -4.99, 33.79], [-0.97, -5.37, 32.69], [1.55, -9.66, 32.35], [-1.87, -7.9, 31.64], [-4.13, -3.97, 31.24], [-1.58, -4.34, 30.2], [0.85, -8.57, 30.07], [-0.2, -10.81, 28.86], [2.57, -7.3, 57.22], [1.43, -9.5, 56.01], [-4.46, -7.59, 55.85], [1.74, -5.86, 54.74], [-0.54, -1.92, 54.39], [-2.77, -10.53, 53.68], [-1.45, -4.49, 53.34], [1.14, -4.84, 52.25], [-1.17, -0.81, 52.08], [-2.3, -3.04, 50.89], [-3.12, -9.88, 49.84], [2.94, -7.96, 48.64], [0.65, -3.99, 48.47], [-3.95, -8.47, 47.37], [-6.24, -4.51, 47.07], [2.34, -6.89, 46.31], [0.05, -2.92, 45.99], [-4.56, -7.41, 44.9], [-2.05, -11.74, 44.73], [-0.78, -1.52, 43.53], [1.99, -6.28, 42.48], [0.86, -8.51, 41.29], [-5.02, -6.61, 41.12], [1.16, -4.87, 40.02], [-1.13, -0.9, 39.71], [-3.34, -9.51, 38.95], [-2.03, -3.47, 38.64], [0.55, -3.81, 37.55], [3.06, -8.14, 37.38], [-2.86, -2.06, 36.18], [-3.69, -8.9, 35.13], [2.39, -6.98, 33.85], [0.04, -2.89, 33.75], [-4.49, -7.41, 32.7], [-2.05, -11.75, 32.35], [1.71, -5.81, 31.58], [-0.52, -1.93, 31.34], [-5.08, -6.37, 30.22], [-2.67, -10.61, 30.07], [3.3, -8.61, 28.77]], "largest_force_eV_per_A": 0.193}, "notes_on_the_results": {"warnings": ["AlF₃'s bare levels, and so the dipole, are those of its partly filled plane, and may be far from a real surface's. So may the line-up, where the crystals hardly bond.", "The joined cell has rearranged, moving an atom of F in AlF₃ by 1.9 Å, and another search could end elsewhere.", "Alone, the slab of AlF₃ has rearranged, moving an atom of F by 1.9 Å, much as in the joined cell. Its bare levels are that slab's, and the work is measured against it."]}, "run_times": ["structure search with the learned potential PET-MAD and D3 (224 atoms): 1,317 s on 16 vCPUs (AMD EPYC).", "r²SCAN+rVV10 potentials and edges of a bulk crystal in our DFT code, 2 runs (8 to 10 atoms): 6 to 9 s each on 16 vCPUs (AMD EPYC).", "HSE06 band edges of a bulk crystal in our DFT code, 2 runs (8 to 10 atoms): 10 to 19 s each on 16 vCPUs (AMD EPYC, Intel Xeon).", "r²SCAN+rVV10 relaxation of a slab in our DFT code, 5 runs (80 to 224 atoms): 160 to 2,339 s each on 16 vCPUs (Intel Xeon).", "r²SCAN+rVV10 single point of a slab in our DFT code, 5 runs (80 to 224 atoms): 80 to 752 s each on 16 vCPUs (Intel Xeon)."]}